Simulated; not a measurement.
{"reaction": "ZnCl2 + Al(N(CH3)2)3 → Zn(N(CH3)2)Cl + Al(N(CH3)2)2Cl", "what": "Exchange of ligands in the gas: Cl on Zn changes places with N(CH3)2 on the Al of Al(N(CH3)2)3.", "about": "One reaction of two uncharged molecules in the gas. The first is a precursor for atomic layer or chemical vapour deposition, a fragment of one or the product of its earlier exchanges, and the other a co-reactant, etchant, by-product or radical that it may meet. Such reactions run where doses overlap, and are only analogues of those on a surface. The reaction was listed by rule, so the same pair may react faster in another way, and its molecules may never have been made. Each is taken as a monomer, though some, such as BH3 and many of Al's, dimerise. Formulas show which atoms are joined, and no multiple bonds.", "method": {"program": "PySCF 2.15.1, in Gaussian basis sets with density fitting. Elements beyond Kr have scalar-relativistic core potentials, and lighter ones no relativity.", "search": "The learned potential OrbMol-v2 searched each molecule's shapes, conformers and spins. It sought the path from random guesses with the bonds half made, and by drawing the free molecules together, and followed each saddle down on both sides. Isomers of one complex are taken to interconvert freely.", "structures": "The lowest few forms of each molecule and the lowest path's saddles were relaxed in ωB97X-D3(BJ), in def2-TZVP with def2-SVP on C and H. So were that path's intermediates, and the reactants' complex and the deepest one where the potential binds them by over 34 kJ/mol, in one whole spin. That functional also gave the harmonic vibrations (by finite differences), the dipoles, the Mayer bond orders and the Hirshfeld charges, whose free atoms are spherical, spin-restricted Hartree–Fock ones.", "energies": "Single points on those structures in def2-TZVPD, with no counterpoise correction. ωB97M-V is the main method, and each molecule has the spin that is lowest in it. Open shells are unrestricted, and so is a singlet saddle, pair's complex or molecule with a partly filled d shell, where ωB97X-D3(BJ) finds that lower. Those states were tested for stability only in that functional, from which the others start. The d⁰ molecules of Cr, Ru and Os were tested too, unless a doubt says otherwise, but are taken as open shells only where all four functionals prefer that by 8 kJ/mol or more, since exact exchange favours it. Other singlet molecules are restricted and untested. r²SCAN has no exact exchange, and usually puts barriers too low. Spin–orbit coupling is left out, but for the levels of free O, OH and halogen atoms, which are from separate first-order PBE0 runs in our DFT code.", "thermal_terms": "Ideal gases at 1 bar, of rigid rotors with unscaled harmonic vibrations, each in one conformer. The entropy of modes under about 100 cm⁻¹ is damped by Grimme's formula. All the methods share these terms.", "rates": "Transition-state theory from the free reactants over each saddle, with Eckart's tunnelling. That is in series with their meeting, as hard spheres 5 Å across, and with the products' parting, by detailed balance with such a meeting (or for a single product, with its falling apart at kT/h). They're forward rates, in the limit of high pressure, with any complex in a steady state. An error of 10 kJ/mol changes one eightfold at 300 °C. The shared entropies' error can be tenfold too, and isn't in the spread."}, "known_errors": ["Against measurements on small molecules, ωB97M-V missed three of our five marks. Its reaction enthalpies are off by 7 kJ/mol on average (8%) in 27 cases with no transition metal, which passed, and by 20 (24%) in 14 with one, which missed. Its 16 rates of abstraction are off threefold on average, which passed. Its 12 other rates are off twentyfold, and their changes between like cases by 106%, which missed. The worst are its only two of transition metals: Ti(NMe2)4 with NH3 is ten million times too slow, for no known reason, and Fe(CO)4 with H2, which changes spin, 20,000 times too fast. Its 20 activation energies are off by 7 kJ/mol (42%), which missed. In that order CCSD(T), which lacks that Ti case, is off by 6%, 16%, elevenfold, eightfold and 21%. Four more cases have no calculated rate. Nearly all the rates are of silanes and germanes, and none is of Mo, W, Ru, Rh or Ir, nor of an exchange between centres, a silylation, an addition to an oxo or a transfer of O.", "In 47 random cases with a rate, most of them small, a separate search from other random starts gave one over ten times higher in 1 (2%), by 300,000 times, and over ten times lower in 2.", "DFT refines only the potential's lowest saddle for a stage, unless that fails. "], "molecules": {"ZnCl2": {"spin": "singlet", "reacting_bonds": ["Zn–Cl 2.08 Å, order 1.10"], "charges_e": ["Zn +0.56"], "dipole_D": 0.03, "symmetry_number": 2}, "Al(N(CH3)2)3": {"spin": "singlet", "reacting_bonds": ["Al–N 1.78 Å, order 1.11"], "charges_e": ["Al +0.58"], "dipole_D": 0.0, "symmetry_number": 6}, "Zn(N(CH3)2)Cl": {"spin": "singlet", "reacting_bonds": ["Zn–N 1.80 Å, order 1.05"], "charges_e": ["Zn +0.55"], "dipole_D": 2.18, "symmetry_number": 2}, "Al(N(CH3)2)2Cl": {"spin": "singlet", "reacting_bonds": ["Al–Cl 2.10 Å, order 1.13"], "charges_e": ["Al +0.57"], "dipole_D": 2.26, "symmetry_number": 2}}, "reaction_enthalpy_at_298_K_kJ_mol": {"ωB97M-V": 33.3, "PW6B95-D3(BJ)": 34.2, "PBE0-D3(BJ)": 30.6, "r²SCAN-D4": 28.5, "range": "5.7 kJ/mol, 18% of their mean size", "signs": "agree"}, "of_which_zero_point_kJ_mol": -1.0, "reaction_entropy_at_298_K_J_mol_K": 38.7, "ωB97M-V_reaction_free_energy_at_1_bar_kJ_mol": {"100 °C": 19.0, "200 °C": 15.4, "300 °C": 11.8, "400 °C": 8.4}, "paths": [{"whole_spin": "singlet", "tries": 88, "path": "The lowest found. A lower one may exist.", "stages": [{"no_barrier": "On the potential the free reactants can fall together into the products' complex with no barrier. ωB97X-D3(BJ) single points at 21 places on that approach, from +3 to -231 kJ/mol over those molecules in their lowest spins, show none over 4 kJ/mol, though one between two of them wouldn't show, and that functional and basis tend to bind more than ωB97M-V does."}], "lowest_complexes_found": [{"what": "the products' complex", "enthalpy_over_the_free_reactants_at_298_K_kJ_mol": {"ωB97M-V": -193.3, "PW6B95-D3(BJ)": -189.9, "PBE0-D3(BJ)": -196.2, "r²SCAN-D4": -197.1, "range": "7.2 kJ/mol, 4% of their mean size", "signs": "agree"}, "entropy_at_298_K_J_mol_K": -169.9, "parting": ["Zn–Cl 4.49 Å, order 0.00", "Al–N 1.93 Å, order 0.63"], "forming": ["Zn–N 2.02 Å, order 0.57", "Al–Cl 2.13 Å, order 1.16"], "other_bonds_between_the_two": ["Zn–N 2.02 Å, order 0.57"], "charge_on_the_first_reactants_atoms_e": -0.09}]}], "rates": {"no_saddle": "The methods enter only by the reaction's free energy, so their agreement says nothing of the rate's error.", "°C": [100, 200, 300, 400], "log10_rate_constant_cm3_per_molecule_and_s": {"ωB97M-V": [-12.3, -11.2, -10.6, -10.2], "PW6B95-D3(BJ)": [-12.4, -11.3, -10.7, -10.3], "PBE0-D3(BJ)": [-11.9, -11.0, -10.4, -10.0], "r²SCAN-D4": [-11.6, -10.7, -10.2, -9.9], "range": [0.8, 0.6, 0.5, 0.4]}, "ωB97M-V_log10_chance_per_collision": [-2.7, -1.7, -1.1, -0.7], "ωB97M-V_limited_at_300_°C_by": "the products' parting, so this is only a ceiling, and the need to line up can make the real rate far lower"}, "doubts": ["Some of these results are doubtful; see the notes after them."], "notes_on_the_results": {"doubts": ["At 100 °C and 1 bar a complex's free energy in ωB97M-V is 130 kJ/mol under both the free reactants' and the products'. So once collisions have cooled it the pair can be held there, and the products may come far more slowly than this rate, which counts only free reactants."]}, "run_times": ["search over shapes, conformers and spins, with the learned potential OrbMol-v2, 3 runs (3 to 20 atoms): 11 to 57 s each on 4 vCPUs (AMD EPYC, Intel Xeon).", "ωB97X-D3(BJ) relaxations and vibrations, and single points in four functionals, in PySCF (3 atoms): 63 s on 4 vCPUs (Intel Xeon).", "search over shapes, conformers and spins, with the learned potential OrbMol-v2 (28 atoms): 123 s on 16 vCPUs (AMD EPYC).", "ωB97X-D3(BJ) relaxations and vibrations, and single points in four functionals, in PySCF (28 atoms): 1,302 s on 16 vCPUs (AMD EPYC).", "ωB97X-D3(BJ) relaxations and vibrations, and single points in four functionals, in PySCF, 2 runs (11 to 20 atoms): 274 to 1,005 s each on 8 vCPUs (AMD EPYC).", "search for a reaction's path, with the learned potential OrbMol-v2 (31 atoms): 1,762 s on 16 vCPUs (AMD EPYC).", "ωB97X-D3(BJ) single points along a path, in PySCF (31 atoms): 1,331 s on 16 vCPUs (AMD EPYC).", "ωB97X-D3(BJ) relaxation of a complex, its vibrations, and single points in four functionals, in PySCF (31 atoms): 6,407 s on 16 vCPUs (Intel Xeon)."]}